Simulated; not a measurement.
{"series": "Solutes and the host's own atoms diffusing along the (10-11)[1-210] symmetric tilt boundary of Co (hcp)", "what_changes": "the moving element", "about": "These values are gathered from the members' own records, and the series may have further members that aren't given here. A pair of members is compared in the methods that have both. The methods disagree on it if two put it in opposite orders, each by more than any stated margin, and it's otherwise too close to tell if one is within that margin. Signs are counted likewise. A percentage is null where the mean size is within the margin. Agreement between methods doesn't show that they're right.", "quantities": [{"quantity": "activation energy in the easiest direction, in eV", "methods_and_checks": ["Each activation energy counts from the lowest state in its own cell, so a boundary that binds the mover can have a higher one than the crystal and still carry more. H, B, C, N and O were made to travel only as interstitials. This sort missed its lab check, of activation energies in metals. Differences between guests in one metal were off by 0.41 eV, or 148% of their measured size. Differences between metals' self-diffusion were off by 0.50 eV, or 54% of their measured size. Most guests' measurements are of the triple product, which includes segregation, and were compared with the route's top over the guest in the perfect crystal. The median of three of our higher-energy boundaries stood for a polycrystal. Each was taken in its easiest direction, though a real polycrystal needs the harder ones too."], "members": [{"member": "H"}, {"member": "B"}, {"member": "C"}, {"member": "N"}, {"member": "O"}, {"member": "F"}, {"member": "P"}, {"member": "S"}, {"member": "Ti"}, {"member": "Mn"}, {"member": "Co's own atoms"}, {"member": "Cu"}, {"member": "Ru"}, {"member": "W"}]}, {"quantity": "segregation energy of the lowest state, in eV (negative where it's bound)", "methods_and_checks": ["Each activation energy counts from the lowest state in its own cell, so a boundary that binds the mover can have a higher one than the crystal and still carry more. H, B, C, N and O were made to travel only as interstitials. This sort missed its lab check, of activation energies in metals. Differences between guests in one metal were off by 0.41 eV, or 148% of their measured size. Differences between metals' self-diffusion were off by 0.50 eV, or 54% of their measured size. Most guests' measurements are of the triple product, which includes segregation, and were compared with the route's top over the guest in the perfect crystal. The median of three of our higher-energy boundaries stood for a polycrystal. Each was taken in its easiest direction, though a real polycrystal needs the harder ones too."], "members": [{"member": "H"}, {"member": "B"}, {"member": "C"}, {"member": "N"}, {"member": "O"}, {"member": "F"}, {"member": "P"}, {"member": "S"}, {"member": "Ti"}, {"member": "Mn"}, {"member": "Cu"}, {"member": "Ru"}, {"member": "W"}]}, {"quantity": "activation energy in the easiest direction less the perfect crystal's, in eV", "methods_and_checks": ["Each activation energy counts from the lowest state in its own cell, so a boundary that binds the mover can have a higher one than the crystal and still carry more. H, B, C, N and O were made to travel only as interstitials. This sort missed its lab check, of activation energies in metals. Differences between guests in one metal were off by 0.41 eV, or 148% of their measured size. Differences between metals' self-diffusion were off by 0.50 eV, or 54% of their measured size. Most guests' measurements are of the triple product, which includes segregation, and were compared with the route's top over the guest in the perfect crystal. The median of three of our higher-energy boundaries stood for a polycrystal. Each was taken in its easiest direction, though a real polycrystal needs the harder ones too."], "members": [{"member": "H"}, {"member": "B"}, {"member": "C"}, {"member": "N"}, {"member": "O"}, {"member": "F"}, {"member": "P"}, {"member": "S"}, {"member": "Ti"}, {"member": "Mn"}, {"member": "Co's own atoms"}, {"member": "Cu"}, {"member": "Ru"}, {"member": "W"}]}, {"quantity": "activation energy of that mover's dilute flux in the easiest direction less the perfect crystal's, in eV (with the segregation energy counted)", "methods_and_checks": ["Each activation energy counts from the lowest state in its own cell, so a boundary that binds the mover can have a higher one than the crystal and still carry more. H, B, C, N and O were made to travel only as interstitials. This sort missed its lab check, of activation energies in metals. Differences between guests in one metal were off by 0.41 eV, or 148% of their measured size. Differences between metals' self-diffusion were off by 0.50 eV, or 54% of their measured size. Most guests' measurements are of the triple product, which includes segregation, and were compared with the route's top over the guest in the perfect crystal. The median of three of our higher-energy boundaries stood for a polycrystal. Each was taken in its easiest direction, though a real polycrystal needs the harder ones too."], "members": [{"member": "H"}, {"member": "B"}, {"member": "C"}, {"member": "N"}, {"member": "O"}, {"member": "F"}, {"member": "P"}, {"member": "S"}, {"member": "Ti"}, {"member": "Mn"}, {"member": "Cu"}, {"member": "Ru"}, {"member": "W"}]}]}